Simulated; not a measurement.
{"material": "F-43m ZrCoBi(110) on Fd-3m La₂Hf₂O₇(110)", "family": "junctions of semiconductors and insulators", "design": {"substrate": "La2Hf2O7", "film": "ZrCoBi", "fit": 1}, "method": "One abrupt interface between two stoichiometric slabs in vacuum, at 0 K, with the film strained to the substrate. Indices are on the axes of each space group's standard setting. Each crystal was relaxed beforehand in r²SCAN+rVV10 in VASP. The learned potential PET-MAD ranked its faces and endings, and with D3 chose the arrangement, and but for magnetic metals and some other magnets set the film's thinning and inner displacements and each slab's far face, which DFT holds as they are. r²SCAN+rVV10 in our DFT code (PAW, 480 eV, dipole correction) relaxed up to 6 Å on each side of the interface, and the same atoms of each slab alone, for up to three pairs of endings. The values are those of the pair with the highest work of separation less the cost of its two cuts, which is the potential's less what the bare slabs gain in DFT. Band edges are those of the unstrained bulk crystals in HSE06, plus any spin–orbit shift from r²SCAN in VASP, lined up by the atoms' potentials in each slab's middle, and followed to the interface along any field there.", "check_against_measurements": {"summary": "The valence offsets were compared with published measurements on 103 pairs, whatever face was measured, and the conduction offsets on 40, many of them derived from measured gaps. They were 0.91 and 0.93 eV off (root mean square). Half of the valence offsets were within 0.38 eV, but 19 missed by over 1 eV, and the worst by 3.9 eV. Sorted afterwards, those with a face that is said to be made neutral by a partly filled plane, or with a warning of a field, did no better than predicting no change, and those with a gap of over 6 eV were about 1.2 eV off. The work and the dipole are unchecked. About a fifth of the library was added after this comparison: most of its magnets, ordered alloys and semimetals, every crystal of over 24 atoms, and those with Pr, Nd or a noble gas.", "properties": {"valence offset": {"bar": "missed, with a mean error in a change of 0.92 eV, against a bar of 0.35 and 1.76 for predicting no change", "least_change_taken_as_resolved": "0.95 eV"}, "conduction offset": {"bar": "missed, with a mean error in a change of 0.70 eV, against a bar of 0.35 and 1.42 for predicting no change", "least_change_taken_as_resolved": "0.95 eV"}}}, "known_limit": "Our DFT code often warns that a k-mesh, which is shifted off Γ, lacks the crystal's symmetry. For 107 bulk crystals with that warning, the HSE06 gaps were within 0.1 eV of VASP's. Its effect on the slabs is untested.", "warnings": ["Nothing tests how far the two crystals would react in time, or whether this interface could be grown. Other faces, endings or oxygen contents can give very different values."], "caution": "Some of these results are doubtful; see the notes after them.", "substrate": {"formula": "La2Hf2O7", "space_group": "Fd-3m", "lattice_lengths_A": [10.736, 10.736, 10.736], "face": "(110)", "cells_in_the_ending": 1, "outer_planes_before_relaxing": "O₂, LaHf at 0.3 Å, O₂ at 0.7 Å, La₂Hf₂O₆ at 2.2 Å (the cut goes through a plane of O₄, and leaves it partly filled, with O₂)", "on_the_relaxed_bare_face": "each element's outermost atom lies at a depth of 0.0 Å for O, 0.2 Å for La and 0.3 Å for Hf", "hse06_gap_eV": 5.9, "r2scan_rvv10_gap_without_spin_orbit_coupling_eV": 4.76, "spin_orbit_coupling_included": true, "bare_ionisation_energy_eV": 6.66, "bare_electron_affinity_eV": 0.76}, "film": {"formula": "ZrCoBi", "space_group": "F-43m", "lattice_lengths_A": [6.167, 6.167, 6.167], "face": "(110)", "cells_in_the_ending": 1, "outer_planes_before_relaxing": "ZrCoBi, ZrCoBi at 2.2 Å", "on_the_relaxed_bare_face": "each element's outermost atom lies at a depth of 0.0 Å for Bi, 0.4 Å for Zr and 0.4 Å for Co", "note": "The lattice lengths are the unstrained crystal's, and the bare levels the strained film's.", "hse06_gap_eV": 1.3, "r2scan_rvv10_gap_without_spin_orbit_coupling_eV": 1.14, "spin_orbit_coupling_included": true, "bare_ionisation_energy_eV": 4.51, "bare_electron_affinity_eV": 3.22}, "fit": "3 cells of ZrCoBi(110) on 1 of La₂Hf₂O₇(110), with [1-1-2] along [1-10], in 81.5 Å² and 209 atoms; the film is strained by +0.5% and +0.5% in the plane and −0.3% along its normal", "values": {"valence_offset_eV": 3.43, "conduction_offset_eV": -1.17, "work_of_separation_J_per_m2": 1.0, "shortest_distance_across_A": 2.03, "interface_dipole_eV": 1.29, "alignment": "straddling (type I), with the lower conduction edge in ZrCoBi and the higher valence edge in ZrCoBi"}, "standard_errors": {}, "definitions": {"valence_offset_eV": "The film's valence edge less the substrate's.", "conduction_offset_eV": "The film's conduction edge less the substrate's.", "work_of_separation_J_per_m2": "The energy to part the interface into two relaxed slabs, with the film still strained.", "shortest_distance_across_A": "The shortest distance between an atom of the substrate and one of the film.", "interface_dipole_eV": "How far joining raises the film's levels against the substrate's, from where a common vacuum level puts them."}, "search": ["the learned potential PET-MAD, with D3's dispersion, relaxed 32 placings, and has a work of separation of 1.08 J/m² for this one", "La₂Hf₂O₇ ends, before relaxing and in one cell of its face, in O₂, LaHf at 0.3 Å, O₂ at 0.7 Å, La₂Hf₂O₆ at 2.2 Å (the cut goes through a plane of O₄, and leaves it partly filled, with O₂)", "ZrCoBi ends, before relaxing and in one cell of its face, in ZrCoBi, ZrCoBi at 2.2 Å"], "other_endings": [], "bonding": "shortest distance across 2.03 Å (Co–O, the film's atom first); contacts within 1.17 times their covalent radii and 0.7 Å of both atoms' shortest: Co–O 1.2 per nm² at 2.03 Å, Zr–O 2.5 per nm² at 2.05–2.20 Å, Co–Hf 1.2 per nm² at 2.67 Å, Bi–La 2.5 per nm² at 2.98–3.85 Å, Co–La 1.2 per nm² at 3.63 Å", "structure": {"cell_A": [[7.592, 0.0, 0.0], [0.0, 10.736, 0.0], [0.0, 0.0, 57.6]], "symbols": "O O La Hf O O La La Hf Hf O O O O O O O O O O La La Hf Hf O O O O La La Hf Hf O O O O O O O O O O La La Hf Hf O O O O La La Hf Hf O O O O O O O O O O La La Hf Hf O O O O La La Hf Hf O O O O O O O O O O La La Hf Hf O O O O La La Hf Hf O O O O O O O O La Hf O O Zr Co Bi Zr Co Bi Zr Co Bi Zr Co Bi Zr Co Bi Zr Co Bi Zr Co Bi Zr Co Bi Zr Co Bi Zr Co Bi Zr Co Bi Zr Co Bi Zr Co Bi Zr Co Bi Zr Co Bi Zr Co Bi Zr Co Bi Zr Co Bi Zr Co Bi Zr Co Bi Zr Co Bi Zr Co Bi Zr Co Bi Zr Co Bi Zr Co Bi Zr Co Bi Zr Co Bi Zr Co Bi Zr Co Bi Zr Co Bi Zr Co Bi Zr Co Bi Zr Co Bi", "substrate_atoms": 110, "positions_from_the_learned_potential_A": [[5.9, 8.11, 7.12], [1.69, 8.11, 7.12], [3.79, 9.57, 7.33], [7.59, 9.23, 7.46], [1.48, 0.01, 7.68], [6.12, 0.01, 7.68], [1.92, 6.7, 9.09], [5.67, 6.7, 9.09], [1.8, 1.2, 9.28], [5.79, 1.2, 9.28], [3.79, 8.3, 9.14], [0.0, 5.51, 9.23], [0.0, 2.12, 9.21], [3.8, 0.72, 8.96], [0.0, 8.55, 9.27], [3.8, 5.18, 9.2], [1.58, 10.7, 10.78], [2.26, 2.7, 10.64], [5.34, 2.7, 10.64], [6.01, 10.7, 10.78], [7.59, 4.04, 10.94], [3.8, 9.26, 11.19], [7.59, 9.32, 11.17], [3.79, 4.1, 10.97], [6.01, 8.07, 11.45], [5.35, 5.36, 11.47], [2.24, 5.36, 11.47], [1.58, 8.07, 11.46], [5.69, 1.34, 12.99], [1.9, 1.34, 12.99], [5.69, 6.71, 12.99], [1.9, 6.71, 12.99], [7.59, 2.68, 12.99], [3.8, 10.74, 12.99], [3.8, 7.57, 12.99], [0.0, 5.85, 12.99], [3.8, 3.16, 12.99], [0.0, 10.26, 12.99], [5.35, 5.37, 14.55], [6.03, 8.05, 14.55], [1.56, 8.05, 14.55], [2.24, 5.37, 14.55], [3.8, 9.39, 14.89], [0.0, 4.03, 14.89], [3.8, 4.03, 14.89], [0.0, 9.39, 14.89], [2.24, 2.68, 15.23], [1.56, 10.74, 15.23], [6.03, 10.74, 15.23], [5.35, 2.68, 15.23], [1.9, 6.71, 16.79], [5.69, 6.71, 16.79], [1.9, 1.34, 16.79], [5.69, 1.34, 16.79], [3.8, 8.05, 16.79], [0.0, 5.37, 16.79], [0.0, 2.2, 16.79], [3.8, 0.48, 16.79], [0.0, 8.53, 16.79], [3.8, 4.89, 16.79], [1.56, 0.0, 18.34], [2.24, 2.68, 18.34], [5.35, 2.68, 18.34], [6.03, 0.0, 18.34], [0.0, 4.03, 18.68], [3.8, 9.39, 18.68], [0.0, 9.39, 18.68], [3.8, 4.03, 18.68], [6.03, 8.05, 19.02], [5.35, 5.37, 19.02], [2.24, 5.37, 19.02], [1.56, 8.05, 19.02], [5.67, 1.42, 20.5], [1.93, 1.41, 20.54], [5.71, 6.67, 20.56], [1.88, 6.67, 20.56], [7.59, 2.7, 20.61], [3.82, 0.02, 20.59], [3.79, 7.55, 20.57], [7.59, 5.84, 20.57], [3.83, 3.19, 20.61], [7.55, 10.27, 20.61], [5.35, 5.38, 22.14], [6.03, 8.09, 22.07], [1.56, 8.05, 22.11], [2.24, 5.38, 22.14], [3.79, 9.19, 22.32], [7.58, 4.07, 22.59], [3.8, 4.11, 22.61], [0.0, 9.33, 22.43], [2.24, 2.72, 22.82], [1.64, 10.72, 22.77], [6.04, 10.68, 23.03], [5.38, 2.73, 22.94], [1.9, 6.61, 24.45], [5.63, 6.64, 24.56], [1.84, 1.29, 24.22], [5.82, 1.35, 24.34], [3.74, 8.15, 24.35], [7.55, 5.46, 24.36], [0.05, 2.21, 24.41], [3.82, 1.02, 24.7], [7.56, 8.46, 24.34], [3.77, 5.09, 24.41], [1.5, 10.63, 25.66], [6.19, 0.31, 26.21], [3.74, 9.74, 26.04], [7.57, 9.34, 26.12], [5.8, 8.32, 26.44], [1.56, 8.01, 26.59], [6.21, 0.37, 50.12], [3.69, 1.28, 50.06], [1.13, 2.15, 50.48], [2.45, 0.4, 48.17], [7.46, 1.26, 48.13], [5.0, 2.19, 48.03], [6.22, 0.38, 45.9], [3.7, 1.28, 45.91], [1.16, 2.17, 45.95], [2.43, 0.38, 43.77], [7.5, 1.28, 43.77], [7.5, 9.33, 43.77], [3.7, 3.96, 41.6], [3.7, 1.28, 41.6], [1.17, 2.18, 41.59], [2.43, 0.38, 39.42], [7.5, 1.28, 39.42], [7.5, 9.33, 39.42], [6.23, 0.38, 37.25], [3.7, 1.28, 37.25], [1.17, 2.18, 37.25], [2.43, 0.38, 35.08], [7.5, 1.28, 35.07], [7.5, 9.33, 35.07], [6.24, 0.36, 32.91], [3.69, 1.29, 32.95], [1.15, 2.2, 32.92], [2.39, 0.5, 30.79], [7.51, 1.3, 30.7], [7.48, 9.38, 30.64], [6.15, 0.56, 28.35], [3.73, 1.36, 28.77], [1.2, 2.17, 28.38], [1.14, 7.52, 50.12], [6.22, 8.43, 50.06], [3.66, 9.31, 50.48], [4.99, 7.56, 48.17], [2.4, 8.41, 48.13], [7.53, 9.35, 48.03], [1.16, 7.53, 45.9], [6.23, 8.44, 45.91], [3.69, 9.33, 45.95], [4.96, 7.54, 43.77], [2.43, 8.44, 43.77], [2.44, 5.76, 43.77], [6.23, 0.38, 41.6], [6.23, 8.44, 41.6], [3.7, 9.33, 41.59], [4.96, 7.54, 39.42], [2.43, 8.44, 39.42], [2.44, 5.76, 39.42], [1.17, 7.54, 37.25], [6.23, 8.44, 37.25], [3.7, 9.33, 37.25], [4.96, 7.54, 35.08], [2.43, 8.44, 35.07], [2.44, 5.76, 35.07], [1.14, 7.56, 32.9], [6.23, 8.43, 32.88], [3.7, 9.33, 32.92], [5.05, 7.45, 30.76], [2.36, 8.4, 30.86], [2.47, 5.78, 30.77], [1.17, 7.49, 28.5], [6.32, 8.53, 28.35], [3.79, 9.4, 29.0], [3.68, 3.94, 50.12], [1.16, 4.85, 50.06], [6.2, 5.73, 50.48], [7.52, 3.98, 48.17], [4.93, 4.84, 48.13], [2.47, 5.77, 48.03], [3.69, 3.95, 45.9], [1.17, 4.86, 45.91], [6.22, 5.75, 45.95], [7.5, 3.96, 43.77], [4.96, 4.86, 43.77], [4.97, 2.18, 43.77], [1.17, 7.54, 41.6], [1.17, 4.86, 41.6], [6.24, 5.76, 41.59], [7.5, 3.96, 39.42], [4.96, 4.86, 39.42], [4.97, 2.18, 39.42], [3.7, 3.96, 37.25], [1.17, 4.86, 37.25], [6.24, 5.76, 37.25], [7.5, 3.96, 35.08], [4.96, 4.86, 35.07], [4.97, 2.18, 35.07], [3.69, 3.96, 32.92], [1.18, 4.86, 32.92], [6.26, 5.72, 32.92], [7.55, 3.98, 30.65], [4.97, 4.85, 30.73], [5.04, 2.19, 30.81], [3.71, 3.92, 28.7], [1.21, 4.85, 28.71], [6.22, 5.68, 28.38]], "relaxed_positions_A": [[5.9, 8.11, 7.12], [1.69, 8.11, 7.12], [3.79, 9.57, 7.33], [7.59, 9.23, 7.46], [1.48, 0.01, 7.68], [6.12, 0.01, 7.68], [1.92, 6.7, 9.09], [5.67, 6.7, 9.09], [1.8, 1.2, 9.28], [5.79, 1.2, 9.28], [3.79, 8.3, 9.14], [0.0, 5.51, 9.23], [0.0, 2.12, 9.21], [3.8, 0.72, 8.96], [0.0, 8.55, 9.27], [3.8, 5.18, 9.2], [1.58, 10.7, 10.78], [2.26, 2.7, 10.64], [5.34, 2.7, 10.64], [6.01, 10.7, 10.78], [7.59, 4.04, 10.94], [3.8, 9.26, 11.19], [7.59, 9.32, 11.17], [3.79, 4.1, 10.97], [6.01, 8.07, 11.45], [5.35, 5.36, 11.47], [2.24, 5.36, 11.47], [1.58, 8.07, 11.46], [5.69, 1.34, 12.99], [1.9, 1.34, 12.99], [5.69, 6.71, 12.99], [1.9, 6.71, 12.99], [7.59, 2.68, 12.99], [3.8, 10.74, 12.99], [3.8, 7.57, 12.99], [0.0, 5.85, 12.99], [3.8, 3.16, 12.99], [0.0, 10.26, 12.99], [5.35, 5.37, 14.55], [6.03, 8.05, 14.55], [1.56, 8.05, 14.55], [2.24, 5.37, 14.55], [3.8, 9.39, 14.89], [0.0, 4.03, 14.89], [3.8, 4.03, 14.89], [0.0, 9.39, 14.89], [2.24, 2.68, 15.23], [1.56, 10.74, 15.23], [6.03, 10.74, 15.23], [5.35, 2.68, 15.23], [1.9, 6.71, 16.79], [5.69, 6.71, 16.79], [1.9, 1.34, 16.79], [5.69, 1.34, 16.79], [3.8, 8.05, 16.79], [0.0, 5.37, 16.79], [0.0, 2.2, 16.79], [3.8, 0.48, 16.79], [0.0, 8.53, 16.79], [3.8, 4.89, 16.79], [1.56, 0.0, 18.34], [2.24, 2.68, 18.34], [5.35, 2.68, 18.34], [6.03, 0.0, 18.34], [0.0, 4.03, 18.68], [3.8, 9.39, 18.68], [0.0, 9.39, 18.68], [3.8, 4.03, 18.68], [6.03, 8.05, 19.02], [5.35, 5.37, 19.02], [2.24, 5.37, 19.02], [1.56, 8.05, 19.02], [5.67, 1.41, 20.56], [1.93, 1.41, 20.58], [5.71, 6.67, 20.58], [1.88, 6.67, 20.57], [7.59, 2.71, 20.6], [3.82, 0.01, 20.58], [3.79, 7.55, 20.56], [7.59, 5.84, 20.56], [3.83, 3.19, 20.61], [7.56, 10.28, 20.61], [5.34, 5.37, 22.13], [6.04, 8.12, 22.02], [1.56, 8.05, 22.11], [2.23, 5.37, 22.14], [3.82, 9.18, 22.33], [7.58, 4.07, 22.61], [3.8, 4.11, 22.62], [0.01, 9.33, 22.45], [2.23, 2.72, 22.81], [1.64, 10.73, 22.77], [6.03, 10.7, 23.01], [5.38, 2.73, 22.93], [1.88, 6.64, 24.43], [5.62, 6.6, 24.69], [1.84, 1.29, 24.23], [5.82, 1.35, 24.36], [3.76, 8.12, 24.34], [7.55, 5.47, 24.36], [0.05, 2.21, 24.38], [3.82, 1.01, 24.7], [7.55, 8.46, 24.34], [3.75, 5.08, 24.42], [1.49, 10.61, 25.64], [6.19, 0.31, 26.2], [3.76, 9.71, 26.04], [7.57, 9.32, 26.15], [5.78, 8.3, 26.42], [1.56, 7.97, 26.58], [6.21, 0.38, 50.15], [3.69, 1.29, 50.08], [1.13, 2.16, 50.51], [2.45, 0.41, 48.2], [7.46, 1.27, 48.15], [5.0, 2.21, 48.05], [6.22, 0.39, 45.93], [3.7, 1.29, 45.93], [1.16, 2.18, 45.98], [2.43, 0.4, 43.8], [7.5, 1.29, 43.79], [7.5, 9.35, 43.79], [3.7, 3.98, 41.62], [3.7, 1.29, 41.62], [1.17, 2.19, 41.62], [2.43, 0.4, 39.45], [7.5, 1.29, 39.45], [7.5, 9.35, 39.45], [6.23, 0.4, 37.27], [3.7, 1.29, 37.27], [1.17, 2.19, 37.27], [2.43, 0.4, 35.1], [7.5, 1.29, 35.1], [7.5, 9.35, 35.1], [6.24, 0.37, 32.92], [3.69, 1.31, 32.95], [1.14, 2.22, 32.94], [2.38, 0.48, 30.83], [7.5, 1.3, 30.72], [7.48, 9.38, 30.65], [6.15, 0.54, 28.38], [3.73, 1.35, 28.78], [1.21, 2.17, 28.41], [1.14, 7.53, 50.15], [6.22, 8.44, 50.08], [3.66, 9.32, 50.51], [4.99, 7.57, 48.2], [2.4, 8.43, 48.15], [7.53, 9.36, 48.05], [1.16, 7.55, 45.93], [6.23, 8.45, 45.93], [3.69, 9.34, 45.98], [4.96, 7.55, 43.8], [2.43, 8.45, 43.79], [2.44, 5.77, 43.79], [6.23, 0.4, 41.62], [6.23, 8.45, 41.62], [3.7, 9.35, 41.62], [4.96, 7.55, 39.45], [2.43, 8.45, 39.45], [2.44, 5.77, 39.45], [1.17, 7.55, 37.27], [6.23, 8.45, 37.27], [3.7, 9.35, 37.27], [4.96, 7.55, 35.1], [2.43, 8.45, 35.1], [2.44, 5.77, 35.1], [1.14, 7.57, 32.93], [6.23, 8.44, 32.9], [3.7, 9.34, 32.94], [5.05, 7.47, 30.79], [2.36, 8.41, 30.87], [2.46, 5.81, 30.79], [1.16, 7.5, 28.53], [6.31, 8.53, 28.37], [3.78, 9.4, 29.0], [3.68, 3.96, 50.15], [1.16, 4.87, 50.08], [6.2, 5.74, 50.51], [7.52, 3.99, 48.2], [4.93, 4.85, 48.15], [2.47, 5.78, 48.05], [3.69, 3.97, 45.93], [1.17, 4.87, 45.93], [6.22, 5.76, 45.98], [7.5, 3.98, 43.8], [4.96, 4.87, 43.79], [4.97, 2.19, 43.79], [1.17, 7.55, 41.62], [1.17, 4.87, 41.62], [6.24, 5.77, 41.62], [7.5, 3.98, 39.45], [4.96, 4.87, 39.45], [4.97, 2.19, 39.45], [3.7, 3.98, 37.27], [1.17, 4.87, 37.27], [6.24, 5.77, 37.27], [7.5, 3.98, 35.1], [4.96, 4.87, 35.1], [4.97, 2.19, 35.1], [3.69, 3.97, 32.93], [1.18, 4.87, 32.93], [6.25, 5.73, 32.93], [7.55, 3.99, 30.67], [4.95, 4.85, 30.72], [5.04, 2.2, 30.81], [3.69, 3.94, 28.69], [1.2, 4.86, 28.72], [6.18, 5.7, 28.4]], "largest_force_eV_per_A": 0.079}, "notes_on_the_results": {"warnings": ["La₂Hf₂O₇'s bare levels, and so the dipole, are those of its partly filled plane, and may be far from a real surface's. So may the line-up, where the crystals hardly bond.", "Alone, the slab of ZrCoBi has states deep in its gap, as a face that isn't fully reconstructed does. Its bare levels, the dipole and the work may therefore be far from a real surface's, and so may the line-up where the crystals hardly bond."]}, "run_times": ["structure search with the learned potential PET-MAD and D3 (209 atoms): 663 s on 16 vCPUs (AMD EPYC).", "r²SCAN+rVV10 potentials and edges of a bulk crystal in our DFT code, 2 runs (3 to 22 atoms): 6 to 9 s each on 16 vCPUs (AMD EPYC).", "HSE06 band edges of a bulk crystal in our DFT code (22 atoms): 20 s on 60 vCPUs (AMD EPYC).", "HSE06 band edges of a bulk crystal in our DFT code (3 atoms): 12 s on 16 vCPUs (Intel Xeon).", "r²SCAN+rVV10 relaxation of a slab in our DFT code, 3 runs (99 to 209 atoms): 77 to 1,270 s each on 16 vCPUs (AMD EPYC).", "r²SCAN+rVV10 single point of a slab in our DFT code, 3 runs (99 to 209 atoms): 63 to 560 s each on 16 vCPUs (AMD EPYC)."]}